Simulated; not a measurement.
{"reaction": "Cu(hfac)(cod) + BH3 → CuH(cod) + BH2OC(CF3)(CHC(CF3)(O))", "what": "Exchange of ligands in the gas: hfac on Cu changes places with H on the B of BH3.", "abbreviations": {"cod": "1,5-cyclooctadiene, C8H12", "hfac": "hexafluoroacetylacetonate, C5HO2F6"}, "about": "One reaction of two uncharged molecules in the gas. The first is a precursor for atomic layer or chemical vapour deposition, a fragment of one or the product of its earlier exchanges, and the other a co-reactant, etchant, by-product or radical that it may meet. Such reactions run where doses overlap, and are only analogues of those on a surface. The reaction was listed by rule, so the same pair may react faster in another way, and its molecules may never have been made. Each is taken as a monomer, though some, such as BH3 and many of Al's, dimerise. Formulas show which atoms are joined, and no multiple bonds.", "method": {"program": "PySCF 2.15.1, in Gaussian basis sets with density fitting. Elements beyond Kr have scalar-relativistic core potentials, and lighter ones no relativity.", "search": "The learned potential OrbMol-v2 searched each molecule's shapes, conformers and spins. It sought the path from random guesses with the bonds half made, and by drawing the free molecules together, and followed each saddle down on both sides. Isomers of one complex are taken to interconvert freely.", "structures": "The lowest few forms of each molecule and the lowest path's saddles were relaxed in ωB97X-D3(BJ), in def2-TZVP with def2-SVP on C and H. So were that path's intermediates, and the reactants' complex and the deepest one where the potential binds them by over 34 kJ/mol, in one whole spin. That functional also gave the harmonic vibrations (by finite differences), the dipoles, the Mayer bond orders and the Hirshfeld charges, whose free atoms are spherical, spin-restricted Hartree–Fock ones.", "energies": "Single points on those structures in def2-TZVPD, with no counterpoise correction. ωB97M-V is the main method, and each molecule has the spin that is lowest in it. Open shells are unrestricted, and so is a singlet saddle, pair's complex or molecule with a partly filled d shell, where ωB97X-D3(BJ) finds that lower. Those states were tested for stability only in that functional, from which the others start. The d⁰ molecules of Cr, Ru and Os were tested too, unless a doubt says otherwise, but are taken as open shells only where all four functionals prefer that by 8 kJ/mol or more, since exact exchange favours it. Other singlet molecules are restricted and untested. r²SCAN has no exact exchange, and usually puts barriers too low. Spin–orbit coupling is left out, but for the levels of free O, OH and halogen atoms, which are from separate first-order PBE0 runs in our DFT code.", "thermal_terms": "Ideal gases at 1 bar, of rigid rotors with unscaled harmonic vibrations, each in one conformer. The entropy of modes under about 100 cm⁻¹ is damped by Grimme's formula. All the methods share these terms.", "rates": "Transition-state theory from the free reactants over each saddle, with Eckart's tunnelling. That is in series with their meeting, as hard spheres 5 Å across, and with the products' parting, by detailed balance with such a meeting (or for a single product, with its falling apart at kT/h). They're forward rates, in the limit of high pressure, with any complex in a steady state. An error of 10 kJ/mol changes one eightfold at 300 °C. The shared entropies' error can be tenfold too, and isn't in the spread."}, "known_errors": ["Against measurements on small molecules, ωB97M-V missed three of our five marks. Its reaction enthalpies are off by 7 kJ/mol on average (8%) in 27 cases with no transition metal, which passed, and by 20 (24%) in 14 with one, which missed. Its 16 rates of abstraction are off threefold on average, which passed. Its 12 other rates are off twentyfold, and their changes between like cases by 106%, which missed. The worst are its only two of transition metals: Ti(NMe2)4 with NH3 is ten million times too slow, for no known reason, and Fe(CO)4 with H2, which changes spin, 20,000 times too fast. Its 20 activation energies are off by 7 kJ/mol (42%), which missed. In that order CCSD(T), which lacks that Ti case, is off by 6%, 16%, elevenfold, eightfold and 21%. Four more cases have no calculated rate. Nearly all the rates are of silanes and germanes, and none is of Mo, W, Ru, Rh or Ir, nor of an exchange between centres, a silylation, an addition to an oxo or a transfer of O.", "In 47 random cases with a rate, most of them small, a separate search from other random starts gave one over ten times higher in 1 (2%), by 300,000 times, and over ten times lower in 2.", "DFT refines only the potential's lowest saddle for a stage, unless that fails. "], "molecules": {"Cu(hfac)(cod)": {"spin": "singlet", "reacting_bonds": ["Cu–O 1.99 Å, order 0.40; summed over that group's 2 donor atoms, 0.80"], "charges_e": ["Cu +0.42"], "dipole_D": 5.46, "symmetry_number": 1}, "BH3": {"spin": "singlet", "reacting_bonds": ["B–H 1.20 Å, order 0.98"], "charges_e": ["B +0.18"], "dipole_D": 0.0, "symmetry_number": 6}, "CuH(cod)": {"spin": "singlet", "reacting_bonds": ["Cu–H 1.54 Å, order 1.00"], "charges_e": ["Cu +0.15"], "dipole_D": 5.58, "symmetry_number": 1}, "BH2OC(CF3)(CHC(CF3)(O))": {"spin": "singlet", "reacting_bonds": ["B–O 1.55 Å, order 0.76; summed over that group's 2 donor atoms, 1.52"], "charges_e": ["B +0.09"], "dipole_D": 2.41, "symmetry_number": 1}}, "reaction_enthalpy_at_298_K_kJ_mol": {"ωB97M-V": 29.1, "PW6B95-D3(BJ)": 24.4, "PBE0-D3(BJ)": 24.9, "r²SCAN-D4": 38.1, "range": "13.7 kJ/mol, 47% of their mean size", "signs": "agree"}, "of_which_zero_point_kJ_mol": 8.1, "reaction_entropy_at_298_K_J_mol_K": 39.6, "ωB97M-V_reaction_free_energy_at_1_bar_kJ_mol": {"100 °C": 13.5, "200 °C": 8.4, "300 °C": 3.2, "400 °C": -2.1}, "paths": [{"whole_spin": "singlet", "tries": 192, "path": "The lowest found. A lower one may exist.", "stages": [{"no_barrier": "On the potential the free reactants can fall together into an intermediate with both the old and the new bonds with no barrier. ωB97X-D3(BJ) single points at 25 places on that approach, from +5 to -90 kJ/mol over those molecules in their lowest spins, show none over 4 kJ/mol, though one between two of them wouldn't show, and that functional and basis tend to bind more than ωB97M-V does."}, {"saddle_between": "an intermediate with both the old and the new bonds and the products' complex, by descents on the potential, whose saddle is like this one", "imaginary_mode_cm-1": "104i", "enthalpy_over_the_free_reactants_at_298_K_kJ_mol": {"ωB97M-V": 71.5, "PW6B95-D3(BJ)": 72.6, "PBE0-D3(BJ)": 77.3, "r²SCAN-D4": 84.1, "range": "12.6 kJ/mol, 16% of their mean size", "signs": "agree"}, "of_which_zero_point_kJ_mol": 4.3, "entropy_at_298_K_J_mol_K": -141.4, "parting": ["Cu–O 2.49 Å, order 0.03", "B–H 2.90 Å, order 0.04"], "forming": ["Cu–H 1.55 Å, order 0.97", "B–O 1.38 Å, order 1.11; summed over that group's 2 donor atoms, 1.16"], "charge_on_the_first_reactants_atoms_e": 0.22, "structure_Å": "Cu 0.00 0.00 0.00; C 1.44 -2.09 0.15; H 2.33 -1.58 0.53; C 0.45 -2.33 1.04; H 0.61 -1.97 2.07; C -0.84 -3.06 0.77; H -1.15 -3.58 1.69; H -0.68 -3.84 0.02; C -2.00 -2.13 0.35; H -2.85 -2.75 0.02; H -2.36 -1.58 1.23; C -1.69 -1.11 -0.72; H -2.38 -0.25 -0.75; C -0.76 -1.19 -1.71; H -0.75 -0.38 -2.44; C 0.11 -2.39 -2.05; H 0.31 -2.37 -3.13; H -0.47 -3.31 -1.87; C 1.46 -2.45 -1.31; H 1.90 -3.46 -1.44; H 2.16 -1.76 -1.81; O 1.95 0.77 -1.34; C 2.21 1.79 -1.94; C 2.93 2.97 -1.43; H 3.24 3.72 -2.15; C 3.15 3.24 -0.12; O 2.79 2.54 0.94; C 3.84 4.54 0.29; F 4.21 5.28 -0.76; F 4.95 4.26 1.00; F 3.03 5.28 1.06; C 1.73 1.93 -3.41; F 2.77 2.24 -4.21; F 0.82 2.91 -3.52; F 1.19 0.79 -3.85; B 2.99 1.19 1.18; H 3.76 0.60 0.49; H 2.51 0.76 2.18; H 0.09 1.18 1.01"}], "lowest_complexes_found": [{"what": "an intermediate with both the old and the new bonds", "enthalpy_over_the_free_reactants_at_298_K_kJ_mol": {"ωB97M-V": -81.7, "PW6B95-D3(BJ)": -88.8, "PBE0-D3(BJ)": -93.5, "r²SCAN-D4": -86.8, "range": "11.8 kJ/mol, 13% of their mean size", "signs": "agree"}, "entropy_at_298_K_J_mol_K": -153.0, "parting": ["Cu–O 2.05 Å, order 0.31", "B–H 1.27 Å, order 0.64"], "forming": ["Cu–H 1.69 Å, order 0.34", "B–O 1.54 Å, order 0.74"], "other_bonds_between_the_two": ["Cu–B 2.30 Å, order 0.28"], "charge_on_the_first_reactants_atoms_e": 0.33}, {"what": "the reactants' complex", "enthalpy_over_the_free_reactants_at_298_K_kJ_mol": {"ωB97M-V": -60.7, "PW6B95-D3(BJ)": -66.1, "PBE0-D3(BJ)": -62.3, "r²SCAN-D4": -56.4, "range": "9.7 kJ/mol, 16% of their mean size", "signs": "agree"}, "entropy_at_298_K_J_mol_K": -152.3, "parting": ["Cu–O 2.04 Å, order 0.36; summed over that group's 2 donor atoms, 0.55", "B–H 1.22 Å, order 0.91"], "forming": ["Cu–H 2.68 Å, order 0.03", "B–O 1.65 Å, order 0.45"], "charge_on_the_first_reactants_atoms_e": 0.38}]}], "rates": {"°C": [100, 200, 300, 400], "log10_rate_constant_cm3_per_molecule_and_s": {"ωB97M-V": [-23.9, -21.7, -20.2, -19.2], "PW6B95-D3(BJ)": [-24.1, -21.8, -20.3, -19.3], "PBE0-D3(BJ)": [-24.7, -22.3, -20.8, -19.6], "r²SCAN-D4": [-25.7, -23.1, -21.4, -20.2], "range": [1.8, 1.4, 1.2, 1.0]}, "ωB97M-V_log10_chance_per_collision": [-14.7, -12.5, -11.1, -10.1], "ωB97M-V_limited_at_300_°C_by": "a saddle", "ωB97M-V_tunnelling_factor_at_the_highest_saddle": [1.0, 1.0, 1.0, 1.0]}, "run_times": ["search over shapes, conformers and spins, with the learned potential OrbMol-v2 (35 atoms): 229 s on 16 vCPUs (AMD EPYC).", "ωB97X-D3(BJ) relaxations and vibrations, and single points in four functionals, in PySCF (35 atoms): 11,133 s on 32 vCPUs (Intel Xeon).", "search over shapes, conformers and spins, with the learned potential OrbMol-v2, 3 runs (4 to 22 atoms): 12 to 94 s each on 4 vCPUs (AMD EPYC).", "ωB97X-D3(BJ) relaxations and vibrations, and single points in four functionals, in PySCF (4 atoms): 14 s on 4 vCPUs (AMD EPYC).", "ωB97X-D3(BJ) relaxations and vibrations, and single points in four functionals, in PySCF (22 atoms): 1,646 s on 8 vCPUs (AMD EPYC).", "ωB97X-D3(BJ) relaxations and vibrations, and single points in four functionals, in PySCF (17 atoms): 942 s on 16 vCPUs (Intel Xeon).", "search for a reaction's path, with the learned potential OrbMol-v2, 2 runs (39 atoms): 3,127 to 3,828 s each on 16 vCPUs (AMD EPYC).", "ωB97X-D3(BJ) single points along a path, in PySCF (39 atoms): 5,190 s on 32 vCPUs (AMD EPYC).", "ωB97X-D3(BJ) saddle search and vibrations, and single points in four functionals, in PySCF (39 atoms): 17,649 s on 32 vCPUs (AMD EPYC).", "ωB97X-D3(BJ) relaxation of a complex, its vibrations, and single points in four functionals, in PySCF, 2 runs (39 atoms): 15,988 to 18,274 s each on 32 vCPUs (AMD EPYC)."]}